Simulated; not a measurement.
{"formula": "Fr2EuH4", "space_group": "I4/mmm", "property": "orbital make-up of the electronic states", "method": {"name": "r²SCAN+rVV10, with Löwdin's projections of the states", "program": "our DFT code", "known_error": "In our tests on 61 crystals, our DFT code and VASP agreed within 0.05 eV on a centre and 1 point on a share nine times in ten, but another choice of orbitals often changes a share by 10 to 60% of itself, and typically moves a centre by 0.1 eV, or by 0.3 for an early metal's d and 0.7 for a metal's p."}, "notes": ["Our DFT code projects the states on free atoms' orbitals, made orthogonal by Löwdin's method, and our own script averages over energy, so counts and shares are approximate.", "A shell's centre is the mean energy of the middle 80% of its filled states, over all its element's atoms, and its marks are the means around their 10% and 90% points. Its count includes its share of the bonds, so a formally empty shell has one too.", "Energies are from the valence-band top, and states are counted down to −12 eV, or −17 for Eu 5d. A shell may have gaps between its marks, so its centre is a mean and needn't be a level. Weight in a distant band can pull a mark far out, and the centre too.", "The shares of the highest filled and the lowest empty state are means over any states that are degenerate with them. Those within 0.3 eV can differ, since a flatter band nearby can outweigh that state.", "The d shell of Eu is wide enough to take in part of the neighbours' states, so its weight in the filled states can be too high.", "These states are calculated without spin–orbit coupling, which would split Eu 4f, and could mix or swap the make-up of the band edges.", "The remaining notes are on the crystal's structure and ground state.", "Nearly all the compounds of Fr from which the hull is built are copies of like elements' compounds, so a missing competing phase is likelier than usual.", "r²SCAN can make the volume of a compound of divalent Eu 5% too small.", "r²SCAN puts europium's filled 4f states too high, so the real gap may be much wider than r²SCAN's.", "The ground state's two gaps alone don't show whether spin–orbit coupling has inverted the bands.", "With spin–orbit coupling a gap in r²SCAN+rVV10 is usually too narrow, unless the bands are inverted, so it needn't be nearer the real one than the gap without.", "r²SCAN+rVV10 can choose the wrong magnetic order, or give one to a crystal that really has none."], "caution": "Some of these results are doubtful; see the notes after them.", "values": {"filled_shells": {"Eu 5d": {"electrons_per_atom": 1.3, "centre_eV": -3.92, "lower_mark_eV": -7.7, "upper_mark_eV": -3.2}, "Eu 4f": {"electrons_per_atom": 7.0, "centre_eV": -0.08, "lower_mark_eV": -0.1, "upper_mark_eV": 0.0}, "H 1s": {"electrons_per_atom": 1.4, "centre_eV": -3.46, "lower_mark_eV": -4.5, "upper_mark_eV": -2.8}}, "shares_within_0.3_eV_of_the_valence_band_top_percent": {"Eu 4f": 98, "the rest": 1}, "shares_within_0.3_eV_of_the_conduction_band_bottom_percent": {"Eu 5d": 55, "H 1s": 3, "Eu 4f": 2, "the rest": 40}, "shares_of_the_highest_filled_state_percent": {"Eu 4f": 96, "H 1s": 3, "the rest": 1}, "shares_of_the_lowest_empty_state_percent": {"Eu 5d": 56, "H 1s": 1, "the rest": 43}}, "structure": {"cell": {"a": 4.732, "c": 15.841}, "sites": [["Fr", "4e", 0, 0, 0.35], ["Eu", "2a", 0, 0, 0], ["H", "4c", 0, 0.5, 0], ["H", "4e", 0, 0, 0.1519]], "relaxed_in": "r²SCAN+rVV10", "starting_structure": "a guess, made by putting other elements into another crystal's structure, with its cell estimated from like compounds, by learned potentials and a fit to DFT's volumes"}, "ground_state": {"method": "r²SCAN+rVV10", "program": "our DFT code", "energy_above_hull_meV_per_atom": 46, "magnetic_order": "antiferromagnetic"}, "repeats": [{"of": "the analysis of the shells", "report": ["Our own script projected VASP's r²SCAN+rVV10 states of our DFT code's structure on free atoms' orbitals, made orthogonal by Löwdin's method, so counts and shares are approximate.", "Filled states per atom, of the shells that this analysis covers, with their centre, and in brackets their mean energies around the 10% and the 90% mark: Eu 5d, 1.3 electrons at −4.04 eV (−7.91 to −3.32); Eu 4f, 6.9 electrons at −0.09 eV (−0.14 to −0.04); H 1s, 1.4 electrons at −3.55 eV (−4.60 to −2.90).", "Energies are from the valence-band top, and states are counted down to −12 eV, or −17 for Eu 5d. A shell may have gaps between its marks, and a little weight in a distant band can pull either one far out. The d shell of Eu is wide enough to take in part of its neighbours' states, so its count can be too high."]}, {"of": "the analysis of the band edges", "report": ["Our own script projected VASP's r²SCAN+rVV10 states of our DFT code's structure on free atoms' orbitals, made orthogonal by Löwdin's method, so counts and shares are approximate.", "States within 0.3 eV of the valence-band top: 98% Eu 4f. The highest filled state itself is 96% Eu 4f and 3% H 1s.", "States within 0.3 eV of the conduction-band bottom: 53% Eu 5d, 3% Eu 4f, 3% H 1s and 41% in other orbitals. The lowest empty state itself is 54% Eu 5d and 45% in other orbitals.", "The analysis covers only Eu 5d, Eu 4f and H 1s, so any other shell, such as the s of Fr and Eu, counts among the other orbitals, however large its part."]}], "notes_on_the_results": {"notes": ["The rest of the states lies in shells that aren't named, such as most elements' outer s, or in no orbital, as between the atoms. At the conduction-band bottom it is so large that the named shells are a poor description. Most metals' empty p shells aren't projected on, so their neighbours' counts and shares take in part of that weight."]}, "run_times": {"this_property": ["Our DFT code, r²SCAN+rVV10 single point with density of states (14 atoms, 5×5×5 k-mesh, 9×9×9 k-mesh for the density of states, spin-polarised): 65 s on 16 vCPUs (Intel Xeon)."]}}